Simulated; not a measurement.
{"formula": "PbSb4S7", "space_group": "P2_1/m", "property": "Bader charges", "method": {"name": "r²SCAN+rVV10, with Bader's analysis of the density", "program": "our DFT code", "known_error": "In our tests on over 100 crystals, our DFT code's and VASP's mean charges of an element differed by 0.01 e in the median, and by about 0.3 e at most, in perchlorates, where our DFT code's match a calculation with all the electrons."}, "notes": ["Sites are numbered by element in the order of the structure's list, and are given only where an element's atoms differ by 0.05 e or more.", "A Bader charge is not an oxidation state: in a salt it's usually smaller, and in an alloy it also counts how the atoms share the space.", "Our own script averages the atoms' charges, and gives any maximum of the density on a bond between two like atoms of a non-metal or metalloid to those atoms.", "The values leave out spin–orbit coupling.", "The remaining notes are on the crystal's structure and ground state.", "Without spin–orbit coupling, a narrow gap in r²SCAN+rVV10 of a compound of Sb, Te, Hg or Tl can be too wide as well as too narrow."], "values": {"mean_charges_e": {"Pb": 1.08, "Sb": 1.27, "S": -0.88}, "charges_of_unlike_sites_e": {"Sb1": 1.29, "Sb2": 1.21, "Sb3": 1.29, "Sb4": 1.29, "S1": -0.92, "S2": -0.89, "S3": -0.93, "S4": -0.88, "S5": -0.85, "S6": -0.88, "S7": -0.82}, "mean_basin_volumes_Å3": {"Pb": 24.0, "Sb": 22.1, "S": 26.9}}, "structure": {"cell": {"a": 11.209, "b": 3.883, "c": 14.283, "beta": 104.93}, "sites": [["Pb", "2e", 0.1072, 0.25, 0.2756], ["Sb", "2e", 0.4255, 0.25, 0.8755], ["Sb", "2e", 0.5571, 0.25, 0.6221], ["Sb", "2e", 0.8262, 0.25, 0.0205], ["Sb", "2e", 0.8387, 0.25, 0.4599], ["S", "2e", 0.0127, 0.25, 0.6072], ["S", "2e", 0.0337, 0.25, 0.902], ["S", "2e", 0.2661, 0.25, 0.4628], ["S", "2e", 0.3912, 0.25, 0.0398], ["S", "2e", 0.5502, 0.25, 0.3187], ["S", "2e", 0.7293, 0.25, 0.7651], ["S", "2e", 0.7448, 0.25, 0.17]], "relaxed_in": "r²SCAN+rVV10", "starting_structure": "a guess, made by putting other elements into another crystal's structure, and relaxing or resizing it with learned potentials"}, "ground_state": {"method": "r²SCAN+rVV10", "program": "our DFT code", "energy_above_hull_meV_per_atom": 9, "magnetic_order": "none"}, "run_times": {"this_property": ["Our DFT code, r²SCAN+rVV10 single point with Bader charges (24 atoms, 72 k-points): 12 s on 16 vCPUs (AMD EPYC)."]}}